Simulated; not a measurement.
{"material": "Pm-3m NbRh₃(110) on R-3m Bi₂Te₂S(0001)", "family": "metals on semiconductors and insulators", "design": {"substrate": "Bi2Te2S", "film": "NbRh3", "fit": 1}, "method": "One abrupt interface between two stoichiometric slabs in vacuum, at 0 K, with the film strained to the substrate. Indices are on the axes of each space group's standard setting. Each crystal was relaxed beforehand in r²SCAN+rVV10 in VASP. The learned potential PET-MAD ranked its faces and endings, and with D3 chose the arrangement, and but for magnetic metals and some other magnets set the film's thinning and inner displacements and each slab's far face, which DFT holds as they are. r²SCAN+rVV10 in our DFT code (PAW, 480 eV, dipole correction) relaxed up to 6 Å on each side of the interface, and the same atoms of each slab alone, for up to three pairs of endings. The values are those of the pair with the highest work of separation less the cost of its two cuts, which is the potential's less what the bare slabs gain in DFT. Band edges are those of the unstrained bulk crystals in HSE06, plus any spin–orbit shift, lined up by the atoms' potentials in each slab's middle, and followed to the interface along any field there. The spin–orbit shifts of Bi₂Te₂S are HSE06's own, on that build. They're how far the whole zone's edges move, against the mean potential, when the coupling is turned on.", "check_against_measurements": {"summary": "The barriers were compared with published measurements on 249 pairs, whatever face was measured and with a pair's two barriers related by its measured gap, and were 0.45 eV off for electrons and 0.53 for holes (root mean square), with the largest misses on wide gaps. Their differences between two substrates under one metal beat predicting none, though for electrons only narrowly without the gaps of over 5 eV, but those between two metals on one substrate didn't: they were 0.44 eV off against 0.38, though 70% of those measured at 0.2 eV or more had the right sign. The works were compared with those of 62 pairs, mostly from liquid drops on ceramics or glass and then raised by 28% (the median by which the solid metals' calculated surface energies exceed their liquids' measured surface tensions), and were 0.76 J/m² too high on average, most of all on nitrides, SiC and diamond, and their differences were worse than predicting none (1.04 against 0.54 J/m²). The dipole is unchecked. Where two metals' barriers were calculated to differ by 0.65 eV or more, the measured difference was typically a third of that, so a ranking of metals is the calculation's, and may not hold in real contacts. The 25 electron barriers that were calculated at 0.6 eV or less, with 1.5 eV or more for holes, were 0.5 eV too low on average. About a fifth of the library was added after this comparison: most of its magnets, ordered alloys and semimetals, every crystal of over 24 atoms, and those with Pr, Nd or a noble gas. Eleven electron barriers with those metals, seven of them Cr's, were then 0.77 eV off, or 0.43 without Cr on BN, which was 2.2 eV too low. Three more were stopped unfinished.", "properties": {"electron barrier": {"bar": "missed, with an error in a change of substrate of 0.63 eV, against a bar of 0.40 and 1.31 for predicting no change", "least_change_taken_as_resolved": "0.65 eV"}, "hole barrier": {"bar": "missed, with an error in a change of substrate of 0.80 eV, against a bar of 0.40 and 1.71 for predicting no change", "least_change_taken_as_resolved": "0.8 eV"}}, "failed": {"a barrier's change between two metals on one substrate": "an error of 0.44 eV, against a bar of 0.40 and 0.38 for predicting no change", "work of separation": "an error in a change of 1.04 J/m², against a bar of 0.45 and 0.54 for predicting no change"}}, "known_limit": "Against measurements of liquid metals on crystals with a gap, this method's works of separation did worse than predicting no change. They are those of ideal, clean faces, and can be many times the measured ones, above all on diamond, SiC and nitrides. Our DFT code often warns that a k-mesh, which is shifted off Γ, lacks the crystal's symmetry. For 107 bulk crystals with that warning, the HSE06 gaps were within 0.1 eV of VASP's. Its effect on the slabs is untested.", "warnings": ["Nothing tests how far the two crystals would react in time, or whether this interface could be grown. Other faces, endings or oxygen contents can give very different values."], "caution": "Some of these results are doubtful; see the notes after them.", "substrate": {"formula": "Bi2Te2S", "space_group": "R-3m", "lattice_lengths_A": [4.259, 4.259, 30.581], "face": "(0001)", "cells_in_the_ending": 1, "outer_planes_before_relaxing": "Te, Bi at 1.8 Å", "on_the_relaxed_bare_face": "each element's outermost atom lies at a depth of 0.0 Å for Te, 1.8 Å for Bi and 3.5 Å for S", "hse06_gap_eV": 0.14, "r2scan_rvv10_gap_without_spin_orbit_coupling_eV": 0.61, "spin_orbit_coupling_included": true, "bare_ionisation_energy_eV": 5.34, "bare_electron_affinity_eV": 5.2}, "film": {"formula": "NbRh3", "space_group": "Pm-3m", "lattice_lengths_A": [3.86, 3.86, 3.86], "face": "(110)", "cells_in_the_ending": 1, "outer_planes_before_relaxing": "Rh₂, NbRh at 1.4 Å, Rh₂ at 2.7 Å", "on_the_relaxed_bare_face": "each element's outermost atom lies at a depth of 0.0 Å for Rh and 1.2 Å for Nb", "note": "The lattice lengths are the unstrained crystal's, and the bare levels the strained film's.", "bare_work_function_eV": 4.36}, "fit": "4 cells of NbRh₃(110) on 5 of Bi₂Te₂S(0001), with [001] along [10-10], in 78.6 Å² and 155 atoms; the film is strained by −2.5% and −4.4% in the plane and +3.1% along its normal", "values": {"electron_barrier_eV": null, "hole_barrier_eV": null, "work_of_separation_J_per_m2": null, "shortest_distance_across_A": 2.62, "interface_dipole_eV": null}, "standard_errors": {"work_of_separation_J_per_m2": null, "electron_barrier_eV": null, "hole_barrier_eV": null, "interface_dipole_eV": null, "shortest_distance_across_A": 0.04}, "definitions": {"electron_barrier_eV": "The substrate's conduction edge less the Fermi level.", "hole_barrier_eV": "The Fermi level less the substrate's valence edge.", "work_of_separation_J_per_m2": "The energy to part the interface into two relaxed slabs, with the film still strained.", "shortest_distance_across_A": "The shortest distance between an atom of the substrate and one of the film.", "interface_dipole_eV": "How far joining raises the film's levels against the substrate's, from where a common vacuum level puts them.", "standard_errors": "Rough allowances for tied endings, a field in a slab, charge in r²SCAN's bands or a semimetal's gap on the k-mesh. They aren't statistical, and leave out the method's own error."}, "search": ["Bi₂Te₂S ends, before relaxing and in one cell of its face, in Te, Bi at 1.8 Å", "NbRh₃ ends, before relaxing and in one cell of its face, in Rh₂, NbRh at 1.4 Å, Rh₂ at 2.7 Å"], "other_endings": null, "bonding": "shortest distance across 2.62 Å (Rh–Te, the film's atom first); contacts within 1.17 times their covalent radii and 0.7 Å of both atoms' shortest: Rh–Te 17.8 per nm² at 2.62–2.75 Å, Rh–Bi 2.5 per nm² at 2.75 Å, Nb–Te 2.5 per nm² at 2.94 Å", "structure": {"cell_A": [[0.0, 7.377, 0.0], [-10.648, -3.689, 0.0], [0.0, 0.0, 56.0]], "symbols": "Te Bi S Bi Te Te Bi S Bi Te Te Bi S Bi Te Te Bi S Bi Te Te Bi S Bi Te Te Bi S Bi Te Te Bi S Bi Te Te Bi S Bi Te Te Bi S Bi Te Te Bi S Bi Te Te Bi S Bi Te Te Bi S Bi Te Te Bi S Bi Te Te Bi S Bi Te Te Bi S Bi Te Nb Rh Rh Rh Nb Rh Rh Rh Nb Rh Rh Rh Nb Rh Rh Rh Nb Rh Rh Rh Nb Rh Rh Rh Nb Rh Rh Rh Nb Rh Rh Rh Nb Rh Rh Rh Nb Rh Rh Rh Nb Rh Rh Rh Nb Rh Rh Rh Nb Rh Rh Rh Nb Rh Rh Rh Nb Rh Rh Rh Nb Rh Rh Rh Nb Rh Rh Rh Nb Rh Rh Rh Nb Rh Rh Rh Nb Rh Rh Rh", "substrate_atoms": 75, "positions_from_the_learned_potential_A": [[-6.38, 3.69, 7.01], [-6.38, 1.24, 8.78], [-8.51, 2.46, 10.52], [-6.39, 3.69, 12.25], [-6.39, 1.23, 14.02], [-8.52, 2.46, 17.2], [-8.52, 0.0, 18.98], [-6.39, 1.23, 20.71], [-8.52, 2.46, 22.44], [-8.52, 0.0, 24.22], [-6.39, 1.23, 27.4], [-8.52, 2.46, 29.17], [-8.49, -0.15, 30.96], [-6.28, 1.39, 32.66], [-7.97, 2.76, 34.98], [-2.12, 3.69, 7.01], [-2.12, 1.24, 8.78], [-4.25, 2.46, 10.52], [-2.13, 3.69, 12.25], [-2.13, 1.23, 14.02], [-4.26, 2.46, 17.2], [-4.26, 0.0, 18.98], [-2.13, 1.23, 20.71], [-4.26, 2.46, 22.44], [-4.26, 0.0, 24.22], [-2.13, 1.23, 27.4], [-4.26, 2.46, 29.17], [-4.43, 0.05, 30.98], [-2.11, 1.31, 32.37], [-4.06, 2.58, 34.48], [-4.25, 0.0, 7.01], [-4.25, 4.92, 8.78], [-6.38, -1.23, 10.52], [-4.26, -0.0, 12.25], [-4.26, 4.92, 14.02], [-6.39, -1.23, 17.2], [-6.39, 3.69, 18.98], [-4.26, 4.92, 20.71], [-6.39, -1.23, 22.44], [-6.39, 3.69, 24.22], [-4.26, 4.92, 27.4], [-6.39, -1.23, 29.17], [-6.23, 3.73, 30.98], [-4.38, 5.08, 32.67], [-6.6, -1.1, 34.48], [-8.51, 0.0, 7.01], [-8.51, -2.45, 8.78], [-10.64, -1.23, 10.52], [-8.52, -0.0, 12.25], [-8.52, -2.46, 14.02], [-0.0, 2.46, 17.2], [-10.65, -3.69, 18.98], [-8.52, -2.46, 20.71], [-0.0, 2.46, 22.44], [-10.65, -3.69, 24.22], [-8.52, -2.46, 27.4], [-10.65, -1.23, 29.17], [-0.01, 0.07, 30.84], [-8.55, -2.38, 32.38], [-0.01, 1.93, 34.43], [-10.64, -3.69, 7.01], [-10.64, 1.24, 8.78], [-2.12, 6.15, 10.52], [-0.0, 7.38, 12.25], [-10.65, 1.23, 14.02], [-2.13, 6.15, 17.2], [-2.13, 3.69, 18.98], [-0.0, 4.92, 20.71], [-2.13, 6.15, 22.44], [-2.13, 3.69, 24.22], [-0.0, 4.92, 27.4], [-2.13, 6.15, 29.17], [-2.16, 3.54, 30.96], [-0.01, 4.82, 34.11], [-2.7, -0.93, 34.97], [-2.67, 6.4, 48.92], [-5.34, -0.98, 48.99], [-1.35, 4.56, 47.71], [-4.0, 4.56, 47.72], [-5.34, -0.97, 46.25], [-2.68, 6.4, 46.3], [-4.01, 4.56, 44.86], [-1.35, 4.56, 44.86], [-2.68, 6.4, 43.46], [-5.34, -0.97, 43.46], [-1.34, 4.56, 42.06], [-4.01, 4.56, 42.06], [-5.33, -0.98, 40.63], [-2.67, 6.4, 40.67], [-4.01, 4.54, 39.27], [-1.35, 4.55, 39.28], [-2.69, 6.39, 37.92], [-5.33, -0.98, 37.9], [-1.34, 4.64, 36.48], [-4.02, 4.53, 36.46], [-8.0, 2.71, 48.92], [-0.01, 6.4, 48.99], [-6.68, 0.87, 47.71], [-9.32, 0.87, 47.72], [-0.01, 6.4, 46.25], [-8.0, 2.71, 46.3], [-9.33, 0.87, 44.86], [-6.67, 0.87, 44.86], [-8.0, 2.71, 43.46], [-0.01, 6.4, 43.46], [-6.67, 0.87, 42.06], [-9.33, 0.87, 42.06], [-0.02, 6.41, 40.62], [-8.0, 2.71, 40.67], [-9.33, 0.86, 39.28], [-6.66, 0.85, 39.27], [-7.99, 2.7, 37.93], [-0.01, 6.4, 37.95], [-6.65, 0.84, 36.46], [-9.33, 0.95, 36.48], [-2.67, 2.71, 48.92], [-5.34, 2.71, 48.99], [-1.35, 0.87, 47.71], [-4.0, 0.87, 47.72], [-5.34, 2.71, 46.25], [-2.68, 2.71, 46.3], [-4.01, 0.87, 44.86], [-1.35, 0.87, 44.86], [-2.68, 2.71, 43.46], [-5.34, 2.71, 43.46], [-1.34, 0.87, 42.06], [-4.01, 0.87, 42.06], [-5.35, 2.71, 40.63], [-2.68, 2.71, 40.67], [-4.0, 0.88, 39.28], [-1.34, 0.88, 39.27], [-2.67, 2.73, 37.78], [-5.34, 2.71, 37.9], [-1.33, 0.85, 36.52], [-4.02, 0.86, 36.5], [-8.0, -0.98, 48.92], [-0.01, 2.71, 48.99], [-6.68, 4.56, 47.71], [-9.32, -2.82, 47.72], [-0.01, 2.71, 46.25], [-8.0, -0.98, 46.3], [-9.33, -2.82, 44.86], [-6.67, 4.56, 44.86], [-8.0, -0.97, 43.46], [-0.01, 2.71, 43.46], [-6.67, 4.56, 42.06], [-9.33, -2.82, 42.06], [-0.01, 2.71, 40.64], [-8.0, -0.98, 40.67], [-9.33, -2.8, 39.27], [-6.67, 4.57, 39.28], [-8.0, -0.96, 37.79], [-0.01, 2.74, 37.87], [-6.65, 4.55, 36.51], [-9.34, -2.84, 36.52]], "relaxed_positions_A": [[-6.38, 3.69, 7.01], [-6.38, 1.24, 8.78], [-8.51, 2.46, 10.52], [-6.39, 3.69, 12.25], [-6.39, 1.23, 14.02], [-8.52, 2.46, 17.2], [-8.52, 0.0, 18.98], [-6.39, 1.23, 20.71], [-8.52, 2.46, 22.44], [-8.52, 0.0, 24.22], [-6.39, 1.23, 27.4], [-8.52, 2.46, 29.17], [-8.51, -0.16, 30.95], [-6.28, 1.44, 32.71], [-7.96, 2.78, 35.0], [-2.12, 3.69, 7.01], [-2.12, 1.24, 8.78], [-4.25, 2.46, 10.52], [-2.13, 3.69, 12.25], [-2.13, 1.23, 14.02], [-4.26, 2.46, 17.2], [-4.26, 0.0, 18.98], [-2.13, 1.23, 20.71], [-4.26, 2.46, 22.44], [-4.26, 0.0, 24.22], [-2.13, 1.23, 27.4], [-4.26, 2.46, 29.17], [-4.4, -0.01, 30.98], [-2.12, 1.32, 32.38], [-4.05, 2.59, 34.51], [-4.25, 0.0, 7.01], [-4.25, 4.92, 8.78], [-6.38, -1.23, 10.52], [-4.26, 0.0, 12.25], [-4.26, 4.92, 14.02], [-6.39, -1.23, 17.2], [-6.39, 3.69, 18.98], [-4.26, 4.92, 20.71], [-6.39, -1.23, 22.44], [-6.39, 3.69, 24.22], [-4.26, 4.92, 27.4], [-6.39, -1.23, 29.17], [-6.26, 3.67, 30.97], [-4.38, 5.13, 32.75], [-6.62, -1.09, 34.51], [-8.51, 0.0, 7.01], [-8.51, -2.45, 8.78], [-10.64, -1.23, 10.52], [-8.52, 0.0, 12.25], [-8.52, -2.46, 14.02], [0.0, 2.46, 17.2], [-10.65, -3.69, 18.98], [-8.52, -2.46, 20.71], [0.0, 2.46, 22.44], [-10.65, -3.69, 24.22], [-8.52, -2.46, 27.4], [-10.65, -1.23, 29.17], [0.0, 0.06, 30.84], [-8.53, -2.37, 32.37], [0.01, 1.96, 34.41], [-10.64, -3.69, 7.01], [-10.64, 1.24, 8.78], [-2.12, 6.15, 10.52], [0.0, 7.38, 12.25], [-10.65, 1.23, 14.02], [-2.13, 6.15, 17.2], [-2.13, 3.69, 18.98], [0.0, 4.92, 20.71], [-2.13, 6.15, 22.44], [-2.13, 3.69, 24.22], [0.0, 4.92, 27.4], [-2.13, 6.15, 29.17], [-2.15, 3.54, 30.96], [-0.01, 4.83, 34.04], [-2.7, -0.9, 35.0], [-2.67, 6.43, 48.92], [-5.33, -0.95, 48.99], [-1.35, 4.58, 47.71], [-3.99, 4.58, 47.71], [-5.33, -0.95, 46.25], [-2.67, 6.43, 46.3], [-4.0, 4.58, 44.86], [-1.34, 4.58, 44.86], [-2.67, 6.43, 43.46], [-5.33, -0.95, 43.46], [-1.34, 4.58, 42.05], [-4.0, 4.58, 42.05], [-5.32, -0.95, 40.62], [-2.67, 6.43, 40.66], [-4.0, 4.57, 39.26], [-1.35, 4.57, 39.27], [-2.68, 6.43, 37.94], [-5.34, -0.96, 37.91], [-1.33, 4.66, 36.44], [-4.02, 4.55, 36.44], [-7.99, 2.74, 48.92], [-0.01, 6.43, 48.99], [-6.67, 0.89, 47.71], [-9.32, 0.9, 47.71], [-0.01, 6.43, 46.25], [-7.99, 2.74, 46.3], [-9.32, 0.89, 44.86], [-6.66, 0.9, 44.86], [-7.99, 2.74, 43.46], [-0.01, 6.43, 43.46], [-6.66, 0.9, 42.05], [-9.33, 0.9, 42.05], [-0.01, 6.43, 40.61], [-8.0, 2.74, 40.66], [-9.32, 0.89, 39.27], [-6.66, 0.88, 39.26], [-7.98, 2.74, 37.94], [-0.01, 6.43, 37.92], [-6.64, 0.86, 36.44], [-9.33, 0.96, 36.43], [-2.67, 2.74, 48.92], [-5.33, 2.74, 48.99], [-1.35, 0.89, 47.71], [-3.99, 0.9, 47.71], [-5.33, 2.74, 46.25], [-2.67, 2.74, 46.3], [-4.0, 0.89, 44.86], [-1.34, 0.9, 44.86], [-2.67, 2.74, 43.46], [-5.33, 2.74, 43.46], [-1.34, 0.9, 42.05], [-4.0, 0.9, 42.05], [-5.34, 2.74, 40.62], [-2.66, 2.74, 40.65], [-4.0, 0.92, 39.27], [-1.34, 0.91, 39.27], [-2.65, 2.75, 37.73], [-5.32, 2.73, 37.91], [-1.32, 0.9, 36.5], [-4.03, 0.88, 36.5], [-7.99, -0.95, 48.92], [-0.01, 2.74, 48.99], [-6.67, 4.58, 47.71], [-9.32, -2.79, 47.71], [-0.01, 2.74, 46.25], [-7.99, -0.95, 46.3], [-9.32, -2.79, 44.86], [-6.66, 4.58, 44.86], [-7.99, -0.95, 43.46], [-0.01, 2.74, 43.46], [-6.66, 4.58, 42.05], [-9.33, -2.79, 42.05], [-0.01, 2.74, 40.64], [-8.0, -0.95, 40.65], [-9.32, -2.78, 39.26], [-6.67, 4.6, 39.27], [-8.01, -0.94, 37.73], [-0.01, 2.78, 37.87], [-6.63, 4.57, 36.5], [-9.34, -2.8, 36.5]], "largest_force_eV_per_A": 0.026}, "notes_on_the_results": {"warnings": ["Spin–orbit coupling may close or invert Bi₂Te₂S's gap, so its edges may be out by a few tenths of an eV.", "The Fermi level has reached r²SCAN's own conduction band, whose carriers hold it back, so the barriers are less sure. The edges are read just behind the relaxed atoms.", "The joined cell has rearranged, moving an atom of Bi in Bi₂Te₂S by 1.4 Å, and another search could end elsewhere.", "The crystals have begun to react or mix, and the values include that. These atoms have lost at least half of their shortest bonds to their own crystal, and are bonded to the other: 1 Bi of Bi₂Te₂S (from S to Rh).", "The comparison with measurements had no search of the whole zone, and took every spin–orbit shift from r²SCAN, so it doesn't test how the edges of Bi₂Te₂S are found here.", "Another pair of endings ties with the first, in this ranking or in the potential's alone, so its values could have come first."], "why_null": "Values of work_of_separation_J_per_m2, other_endings, electron_barrier_eV, hole_barrier_eV and interface_dipole_eV that aren't known to be sound are left out."}, "run_times": ["structure search with the learned potential PET-MAD and D3 (155 atoms): 255 s on 16 vCPUs (AMD EPYC).", "r²SCAN+rVV10 potentials and edges of a bulk crystal in our DFT code (5 atoms): 14 s on 16 vCPUs (AMD EPYC).", "HSE06 band edges of a bulk crystal in our DFT code (5 atoms): 16 s on 16 vCPUs (AMD EPYC).", "r²SCAN+rVV10 relaxation of a slab in our DFT code, 7 runs (75 to 155 atoms): 54 to 1,504 s each on 16 vCPUs (Intel Xeon).", "r²SCAN+rVV10 single point of a slab in our DFT code, 3 runs (155 atoms): 495 to 716 s each on 60 vCPUs (Intel Xeon).", "r²SCAN+rVV10 single point of a slab in our DFT code, 4 runs (75 to 80 atoms): 106 to 297 s each on 16 vCPUs (Intel Xeon).", "HSE06 band edges of Bi₂Te₂S, at listed points and over the zone, in our DFT code (5 atoms): 21 s on 16 vCPUs (Intel Xeon).", "HSE06 band edges of Bi₂Te₂S over the zone, without and with spin–orbit coupling, each started from r²SCAN, in our DFT code (5 atoms): 418 s on 16 vCPUs (Intel Xeon)."]}